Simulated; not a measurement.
{"formula": "TiNb5Ru10B4", "space_group": "P4/m", "property": "plasma frequency and Fermi velocity", "method": {"name": "r²SCAN", "program": "The DFT code and BoltzTraP2 26.3.1", "known_error": "In our tests on 28 metals, its plasma frequencies missed the measured ones by 13% in the median and were mostly too high, most of all in the magnets Fe and FeSn, at 1.7 and 2.6 times the measured."}, "notes": ["BoltzTraP2 interpolated the bands from 286 irreducible k-points. The sums over the Fermi surface are at 300 K, without spin–orbit coupling. The plasma frequency is Drude's, unscreened. All electrons are taken to have one mean free path λ, which isn't calculated. Correlations that make electrons heavier are left out."], "structure": {"cell": {"a": 9.351, "c": 2.999}, "sites": [["Ti", "1a", 0, 0, 0], ["Nb", "1c", 0.5, 0.5, 0], ["Nb", "4j", 0.1745, 0.3214, 0], ["Ru", "2f", 0, 0.5, 0.5], ["Ru", "4k", 0.0699, 0.7843, 0.5], ["Ru", "4k", 0.2811, 0.5718, 0.5], ["B", "4j", 0.119, 0.6258, 0]], "relaxed_in": "r²SCAN", "starting_structure": "a guess, made by putting other elements into another crystal's structure, and relaxing or resizing it with learned potentials"}, "values": {"plasma_frequency_eV": 2.75, "rms_fermi_velocity_1e5_m_per_s": 3.98, "resistivity_times_mean_free_path_1e-16_ohm_m2": 28.3, "lowest_plasma_frequency_eV": 1.4, "highest_plasma_frequency_eV": 4.34, "resistivity_times_mean_free_path_along_best_axis_1e-16_ohm_m2": 12.7, "resistivity_times_mean_free_path_along_worst_axis_1e-16_ohm_m2": 74.0}, "ground_state": {"method": "r²SCAN", "program": "dft", "energy_above_hull_meV_per_atom": 0, "magnetic_order": "none"}, "notes_on_the_results": {"notes": ["The plasma frequency is 1.40 eV in the ab plane and 4.34 along c, with a root mean square of 2.75. On their own k-mesh, these sums have 0.24 states per eV and atom at the Fermi level.", "The resistivity times λ is 74.0 × 10⁻¹⁶ Ω m² in the ab plane and 12.7 along c, with a harmonic mean of 28.3."]}, "run_times": {"this_property": ["r²SCAN single point with band energies, 5 runs (20 atoms, 162 k-points): from 20 s (bands at 112 k-points) to 44 s (bands at 320 k-points) on 16 vCPUs (Intel Xeon), summing to 2.5 min.", "BoltzTraP2, band interpolation and Boltzmann transport, 3 runs (20 atoms, 9 bands): from 2 s (50 irreducible k-points) to 3 s (286 irreducible k-points) on 4 vCPUs (Intel Xeon), summing to 8 s.", "Together these used 41 vCPU-minutes."]}}